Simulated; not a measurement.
{"formula": "Nb2PdTe5", "space_group": "C2/m", "property": "Bader charges", "method": {"name": "r²SCAN+rVV10, with Bader's analysis of the density", "program": "our DFT code", "known_error": "In our tests on over 100 crystals, our DFT code's and VASP's mean charges of an element differed by 0.01 e in the median, and by about 0.3 e at most, in perchlorates, where our DFT code's match a calculation with all the electrons."}, "notes": ["Sites are numbered by element in the order of the structure's list, and are given only where an element's atoms differ by 0.05 e or more.", "A Bader charge is not an oxidation state: in a salt it's usually smaller, and in an alloy it also counts how the atoms share the space.", "Our own script averages the atoms' charges, and gives any maximum of the density on a bond between two like atoms of a non-metal or metalloid to those atoms.", "Electrons between the atoms, as in an electride, count as an atom's unless the density has a maximum there.", "The values leave out spin–orbit coupling."], "values": {"mean_charges_e": {"Pd": -0.17, "Nb": 1.21, "Te": -0.45}, "charges_of_unlike_sites_e": {"Nb1": 1.18, "Nb2": 1.23, "Te1": -0.37, "Te2": -0.37, "Te3": -0.6, "Te4": -0.36, "Te5": -0.55}, "mean_basin_volumes_Å3": {"Pd": 20.1, "Nb": 15.5, "Te": 30.8}}, "structure": {"cell": {"a": 13.805, "b": 3.647, "c": 16.569, "beta": 100.18}, "sites": [["Pd", "2a", 0, 0, 0], ["Pd", "2c", 0, 0, 0.5], ["Nb", "4i", 0.1494, 0, 0.3767], ["Nb", "4i", 0.4246, 0, 0.8202], ["Te", "4i", 0.0773, 0, 0.868], ["Te", "4i", 0.1738, 0, 0.0937], ["Te", "4i", 0.2484, 0, 0.7081], ["Te", "4i", 0.3496, 0, 0.4882], ["Te", "4i", 0.4969, 0, 0.3229]], "relaxed_in": "r²SCAN+rVV10", "starting_structure": "a guess, made by putting other elements into another crystal's structure, and relaxing or resizing it with learned potentials"}, "ground_state": {"method": "r²SCAN+rVV10", "program": "our DFT code", "energy_above_hull_meV_per_atom": 18, "magnetic_order": "none"}, "run_times": {"this_property": ["Our DFT code, r²SCAN+rVV10 single point with Bader charges (16 atoms, 225 k-points): 43 s on 16 vCPUs (Intel Xeon)."]}}